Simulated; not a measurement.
{"formula": "Ta3CrAl2C", "space_group": "Fd-3m", "property": "plasma frequency and Fermi velocity", "method": {"name": "r²SCAN", "program": "The DFT code and BoltzTraP2 26.3.1", "known_error": "In our tests on 28 metals, its plasma frequencies missed the measured ones by 13% in the median and were mostly too high, most of all in the magnets Fe and FeSn, at 1.7 and 2.6 times the measured."}, "notes": ["BoltzTraP2 interpolated the bands from 56 irreducible k-points. The sums over the Fermi surface are at 300 K, without spin–orbit coupling. The plasma frequency is Drude's, unscreened. All electrons are taken to have one mean free path λ, which isn't calculated. Correlations that make electrons heavier are left out.", "These are the figures of the magnetic order that is given, and can change much with that order.", "The remaining notes are on the crystal's structure and ground state.", "r²SCAN can give a metal moments that are too large, or that the real one lacks, and can choose the wrong order."], "structure": {"origin_choice": 2, "cell": {"a": 11.682}, "sites": [["Ta", "48f", 0.4323, 0.125, 0.125], ["Cr", "16c", 0, 0, 0], ["Al", "32e", 0.2096, 0.2096, 0.2096], ["C", "16d", 0.5, 0.5, 0.5]], "relaxed_in": "r²SCAN", "starting_structure": "a guess, made by putting other elements into another crystal's structure, and relaxing or resizing it with learned potentials"}, "values": {"plasma_frequency_eV": 2.25, "rms_fermi_velocity_1e5_m_per_s": 3.04, "resistivity_times_mean_free_path_1e-16_ohm_m2": 32.0, "spin_polarisation_of_current_percent": -18}, "ground_state": {"method": "r²SCAN", "program": "dft", "energy_above_hull_meV_per_atom": 0, "magnetic_order": "ferromagnetic"}, "notes_on_the_results": {"notes": ["The mean plasma frequency is 1.44 eV for the majority spin and 1.73 eV for the minority spin, which add in squares. In these sums the two spins have 0.15 and 0.15 states per eV and atom, with root-mean-square velocities of 2.73 and 3.33 × 10⁵ m/s. With one relaxation time, the current's spin polarisation is 18%, in favour of the minority spin."]}, "run_times": {"this_property": ["r²SCAN single point with band energies, 5 runs (28 atoms, 6×6×6 k-mesh, spin-polarised): from 20 s (bands at 29 k-points) to 84 s (bands at 320 k-points) on 16 vCPUs, summing to 4.8 min.", "BoltzTraP2, band interpolation and Boltzmann transport, 3 runs (28 atoms, 18 bands): from 3 s (16 irreducible k-points) to 4 s (29 irreducible k-points) on 4 vCPUs (AMD EPYC), summing to 10 s.", "Together these used 77 vCPU-minutes."]}}